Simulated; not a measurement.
{"material": "P6₃/mmc LiO(10-12) on Pbam Bi₂Al₄O₉(010)", "family": "junctions of semiconductors and insulators", "design": {"substrate": "Bi2Al4O9", "film": "LiO", "fit": 1}, "method": "One abrupt interface between two stoichiometric slabs in vacuum, at 0 K, with the film strained to the substrate. Indices are on the axes of each space group's standard setting. Each crystal was relaxed beforehand in r²SCAN+rVV10 in VASP. The learned potential PET-MAD ranked its faces and endings, and with D3 chose the arrangement, and but for magnetic metals and some other magnets set the film's thinning and inner displacements and each slab's far face, which DFT holds as they are. r²SCAN+rVV10 in our DFT code (PAW, 480 eV, dipole correction) relaxed up to 6 Å on each side of the interface, and the same atoms of each slab alone, for up to three pairs of endings. The values are those of the pair with the highest work of separation less the cost of its two cuts, which is the potential's less what the bare slabs gain in DFT. Band edges are those of the unstrained bulk crystals in HSE06, plus any spin–orbit shift from r²SCAN in VASP, lined up by the atoms' potentials in each slab's middle, and followed to the interface along any field there.", "check_against_measurements": {"summary": "The valence offsets were compared with published measurements on 103 pairs, whatever face was measured, and the conduction offsets on 40, many of them derived from measured gaps. They were 0.91 and 0.93 eV off (root mean square). Half of the valence offsets were within 0.38 eV, but 19 missed by over 1 eV, and the worst by 3.9 eV. Sorted afterwards, those with a face that is said to be made neutral by a partly filled plane, or with a warning of a field, did no better than predicting no change, and those with a gap of over 6 eV were about 1.2 eV off. The work and the dipole are unchecked. About a fifth of the library was added after this comparison: most of its magnets, ordered alloys and semimetals, every crystal of over 24 atoms, and those with Pr, Nd or a noble gas.", "properties": {"valence offset": {"bar": "missed, with a mean error in a change of 0.92 eV, against a bar of 0.35 and 1.76 for predicting no change", "least_change_taken_as_resolved": "0.95 eV"}, "conduction offset": {"bar": "missed, with a mean error in a change of 0.70 eV, against a bar of 0.35 and 1.42 for predicting no change", "least_change_taken_as_resolved": "0.95 eV"}}}, "warnings": ["Only those faces of Bi₂Al₄O₉ that have small cells were tried, so it may have one of lower energy.", "Nothing tests how far the two crystals would react in time, or whether this interface could be grown. Other faces, endings or oxygen contents can give very different values."], "caution": "Some of these results are doubtful; see the notes after them.", "substrate": {"formula": "Bi2Al4O9", "space_group": "Pbam", "lattice_lengths_A": [7.695, 8.102, 5.677], "face": "(010)", "cells_in_the_ending": 1, "outer_planes_before_relaxing": "Bi, O₂ at 0.3 Å, Al at 1.4 Å, O₂ at 2.1 Å", "on_the_relaxed_bare_face": "each element's outermost atom lies at a depth of 0.0 Å for Bi, 0.3 Å for O and 1.5 Å for Al", "hse06_gap_eV": 3.86, "r2scan_rvv10_gap_without_spin_orbit_coupling_eV": 3.17, "spin_orbit_coupling_included": true, "bare_ionisation_energy_eV": 6.43, "bare_electron_affinity_eV": 2.57}, "film": {"formula": "LiO", "space_group": "P6_3/mmc", "lattice_lengths_A": [3.1, 3.1, 7.562], "face": "(10-12)", "cells_in_the_ending": 1, "outer_planes_before_relaxing": "O, LiO at 0.6 Å, Li₂O at 0.8 Å, Li at 1.2 Å", "on_the_relaxed_bare_face": "each element's outermost atom lies at a depth of 0.0 Å for Li and 0.8 Å for O", "note": "The lattice lengths are the unstrained crystal's, and the bare levels the strained film's.", "hse06_gap_eV": 4.36, "r2scan_rvv10_gap_without_spin_orbit_coupling_eV": 2.72, "spin_orbit_coupling_included": false, "bare_ionisation_energy_eV": 5.63, "bare_electron_affinity_eV": 1.27}, "fit": "3 cells of LiO(10-12) on 2 of Bi₂Al₄O₉(010), with [22-4-3] along [101], in 87.4 Å² and 342 atoms; the film is strained by +3.6% and −2.2% in the plane and +0.1% along its normal", "values": {"valence_offset_eV": 0.4, "conduction_offset_eV": 0.9, "work_of_separation_J_per_m2": 0.76, "shortest_distance_across_A": 1.95, "interface_dipole_eV": -0.41, "alignment": "staggered (type II), with the lower conduction edge in Bi₂Al₄O₉ and the higher valence edge in LiO"}, "standard_errors": {}, "definitions": {"valence_offset_eV": "The film's valence edge less the substrate's.", "conduction_offset_eV": "The film's conduction edge less the substrate's.", "work_of_separation_J_per_m2": "The energy to part the interface into two relaxed slabs, with the film still strained.", "shortest_distance_across_A": "The shortest distance between an atom of the substrate and one of the film.", "interface_dipole_eV": "How far joining raises the film's levels against the substrate's, from where a common vacuum level puts them."}, "search": ["the learned potential PET-MAD, with D3's dispersion, relaxed 32 placings of 2 pairs of endings, and has a work of separation of 0.81 J/m² for this one", "Bi₂Al₄O₉ ends, before relaxing and in one cell of its face, in Bi, O₂ at 0.3 Å, Al at 1.4 Å, O₂ at 2.1 Å", "LiO ends, before relaxing and in one cell of its face, in O, LiO at 0.6 Å, Li₂O at 0.8 Å, Li at 1.2 Å"], "other_endings": ["in the same DFT with LiO ending in LiO, Li at 0.4 Å, O at 1.2 Å, O at 1.7 Å (the cut goes through a plane of Li₂O₂, and leaves it partly filled, with LiO), which ranks 0.22 J/m² behind: valence offset +1.05 eV, conduction offset +1.55 eV, dipole +0.03 eV and work of separation 0.58 J/m², with a bare ionisation energy of 5.42 eV for LiO and Li–O nearest across (its joined cell's furthest atom, of Li, moved 2.43 Å; less sure, for a rearranged joined cell and a rearranged bare slab)"], "bonding": "shortest distance across 1.95 Å (Li–O, the film's atom first); contacts within 1.17 times their covalent radii and 0.7 Å of both atoms' shortest: Li–O 3.4 per nm² at 1.95–2.11 Å, O–Bi 2.3 per nm² at 2.27–2.40 Å, Li–Al 1.1 per nm² at 2.55 Å, Li–Bi 2.3 per nm² at 2.87–3.01 Å", "structure": {"cell_A": [[5.677, 7.695, 0.0], [-5.677, 7.695, 0.0], [0.0, 0.0, 53.76]], "symbols": "Bi O O Al O O Al Al O O O Al Bi O O O O Bi Al O O Al Al O O O Al Bi O O O O Bi Al O O Al Al O O O Al Bi O O O O Bi Al O O Al Al O O O Al Bi O O O O Bi Al O O Al Al O O O Al O O Bi Bi O O Al O O Al Al O O O Al Bi O O O O Bi Al O O Al Al O O O Al Bi O O O O Bi Al O O Al Al O O O Al Bi O O O O Bi Al O O Al Al O O O Al Bi O O O O Bi Al O O Al Al O O O Al O O Bi O Li O Li Li O Li O O Li O Li Li O Li O O Li O Li Li O Li O O Li O Li Li O Li O O Li O Li Li O Li O O Li O Li Li O Li O O Li O Li Li O Li O O Li O Li Li O Li O O Li O Li Li O Li O O Li O Li Li O Li O O Li O Li Li O Li O O Li O Li Li O Li O O Li O Li Li O Li O O Li O Li Li O Li O O Li O Li Li O Li O O Li O Li Li O Li O O Li O Li Li O Li O O Li O Li Li O Li O O Li O Li Li O Li O O Li O Li Li O Li O O Li O Li Li O Li O O Li O Li Li O Li O O Li O Li Li O Li O O Li O Li Li O Li O", "substrate_atoms": 150, "positions_from_the_learned_potential_A": [[-0.1, 1.95, 7.12], [1.67, 2.85, 7.36], [-1.24, 10.87, 8.29], [-2.86, 10.31, 8.65], [-2.79, 8.52, 8.94], [0.07, 0.73, 8.88], [-1.41, 7.64, 9.81], [-4.19, 7.62, 9.8], [2.35, 3.44, 10.12], [0.03, 6.53, 10.26], [2.86, 6.43, 10.18], [2.77, 4.88, 11.02], [0.13, 2.69, 11.01], [-4.23, 8.62, 11.36], [-1.41, 8.63, 11.35], [-1.45, 12.48, 12.05], [1.39, 4.86, 12.14], [-0.06, 6.42, 12.41], [-2.81, 8.85, 12.43], [-2.85, 10.48, 13.06], [0.0, 2.75, 13.19], [1.48, 3.85, 13.75], [-1.48, 11.54, 13.75], [-2.84, 7.7, 13.75], [0.0, 4.95, 14.3], [2.84, 4.91, 14.45], [2.84, 6.55, 15.06], [-0.0, 1.28, 15.09], [1.42, 2.87, 15.42], [-1.42, 10.57, 15.42], [4.26, 6.72, 16.13], [1.42, 6.72, 16.13], [0.0, 5.13, 16.46], [-2.84, 10.4, 16.49], [-2.84, 8.75, 17.09], [0.0, 1.1, 17.25], [-1.48, 7.7, 17.8], [-4.2, 7.7, 17.8], [2.84, 3.85, 17.8], [-0.0, 6.59, 18.35], [2.84, 6.64, 18.51], [2.84, 4.99, 19.11], [-0.0, 2.56, 19.14], [-4.26, 8.67, 19.47], [-1.42, 8.67, 19.47], [-1.42, 12.52, 20.18], [1.42, 4.82, 20.18], [-0.0, 6.41, 20.51], [-2.84, 8.84, 20.54], [-2.84, 10.49, 21.14], [0.0, 2.75, 21.3], [1.48, 3.85, 21.85], [-1.48, 11.54, 21.85], [-2.84, 7.7, 21.85], [-0.02, 4.94, 22.44], [2.83, 4.9, 22.54], [2.79, 6.53, 23.14], [0.05, 1.3, 23.19], [1.44, 2.9, 23.55], [-1.41, 10.58, 23.52], [4.2, 6.75, 24.2], [1.41, 6.75, 24.23], [-0.09, 5.02, 24.61], [-2.81, 10.51, 24.63], [-2.86, 8.89, 25.36], [-0.03, 1.15, 25.36], [-1.47, 7.72, 25.77], [-4.27, 7.71, 25.73], [-2.59, 11.87, 25.69], [-0.07, 6.73, 26.6], [2.8, 6.82, 26.71], [2.89, 5.07, 27.19], [-1.53, 12.5, 28.4], [1.45, 4.61, 28.11], [0.0, 5.97, 28.73], [-0.1, 9.65, 7.12], [1.67, 10.55, 7.36], [-1.24, 3.17, 8.29], [2.82, 10.31, 8.65], [2.89, 8.52, 8.94], [0.07, 8.43, 8.88], [4.26, 7.64, 9.81], [1.49, 7.62, 9.8], [2.35, 11.14, 10.12], [0.03, 14.23, 10.26], [-2.81, 6.43, 10.18], [-2.91, 4.88, 11.02], [0.13, 10.38, 11.01], [1.45, 8.62, 11.36], [4.27, 8.63, 11.35], [-1.45, 4.78, 12.05], [1.39, 12.55, 12.14], [-0.06, 14.11, 12.41], [2.87, 8.85, 12.43], [2.83, 10.48, 13.06], [-0.0, 10.44, 13.19], [1.48, 11.54, 13.75], [-1.48, 3.85, 13.75], [2.84, 7.7, 13.75], [0.0, 12.64, 14.3], [-2.84, 4.91, 14.45], [-2.84, 6.55, 15.06], [0.0, 8.98, 15.09], [1.42, 10.57, 15.42], [-1.42, 2.87, 15.42], [-1.42, 6.72, 16.13], [-4.26, 6.72, 16.13], [-0.0, 12.83, 16.46], [2.84, 10.4, 16.49], [2.84, 8.75, 17.09], [0.0, 8.8, 17.25], [4.2, 7.7, 17.8], [1.48, 7.7, 17.8], [-2.84, 3.85, 17.8], [0.0, 14.29, 18.35], [-2.84, 6.64, 18.51], [-2.84, 4.99, 19.11], [0.0, 10.26, 19.14], [1.42, 8.67, 19.47], [4.26, 8.67, 19.47], [-1.42, 4.82, 20.18], [1.42, 12.52, 20.18], [0.0, 14.11, 20.51], [2.84, 8.84, 20.54], [2.84, 10.49, 21.14], [-0.0, 10.44, 21.3], [1.48, 11.54, 21.85], [-1.48, 3.85, 21.85], [2.84, 7.7, 21.85], [-0.01, 12.63, 22.43], [-2.83, 4.9, 22.54], [-2.85, 6.53, 23.14], [0.05, 9.02, 23.25], [1.46, 10.61, 23.59], [-1.4, 2.82, 23.47], [-1.44, 6.73, 24.23], [-4.25, 6.7, 24.21], [-0.12, 12.75, 24.61], [2.92, 10.49, 24.62], [2.81, 8.92, 25.44], [-0.02, 8.81, 25.41], [4.18, 7.71, 25.76], [1.42, 7.67, 25.8], [-2.31, 4.21, 25.56], [-0.07, 14.42, 26.44], [-2.88, 6.87, 26.68], [-2.75, 5.12, 26.98], [-1.71, 4.83, 28.4], [1.43, 12.13, 27.57], [0.2, 13.61, 28.5], [0.88, 2.99, 46.64], [3.26, 6.58, 46.42], [3.07, 8.4, 46.2], [5.44, 7.94, 46.0], [2.21, 3.93, 45.71], [-3.98, 7.36, 45.89], [-0.23, 4.16, 45.82], [2.0, 7.64, 45.41], [1.14, 5.12, 44.56], [-0.38, 13.71, 44.28], [5.25, 7.94, 43.95], [-3.94, 7.44, 43.9], [2.64, 6.16, 43.78], [0.1, 4.38, 43.74], [0.01, 6.27, 43.4], [4.22, 7.2, 43.09], [3.3, 4.67, 42.45], [-0.08, 0.47, 42.04], [-2.02, 4.99, 41.78], [0.14, 4.46, 41.67], [-0.81, 13.44, 41.67], [2.29, 3.93, 41.57], [2.24, 5.88, 41.31], [-1.11, 1.66, 40.87], [3.59, 6.84, 40.29], [0.24, 2.62, 39.85], [0.19, 4.57, 39.59], [2.35, 4.04, 39.48], [5.19, 7.88, 39.48], [2.61, 6.07, 39.38], [2.57, 8.03, 39.11], [-0.78, 3.81, 38.68], [0.13, 14.11, 38.1], [0.56, 4.76, 37.66], [0.51, 6.71, 37.4], [2.67, 6.18, 37.29], [-3.95, 7.46, 37.29], [-0.85, 13.35, 37.19], [4.78, 7.6, 36.92], [-0.46, 5.95, 36.49], [0.45, 0.86, 35.9], [2.78, 4.34, 35.47], [2.73, 6.28, 35.21], [-0.79, 13.45, 35.1], [0.16, 4.47, 35.1], [5.15, 7.79, 35.0], [-0.57, 2.05, 34.73], [1.72, 5.54, 34.34], [0.78, 3.02, 33.69], [3.05, 6.5, 33.36], [3.03, 8.42, 33.0], [5.16, 7.96, 32.94], [2.28, 4.08, 32.83], [-4.0, 7.44, 32.87], [-0.27, 4.24, 32.5], [2.04, 7.67, 32.13], [1.14, 5.13, 31.44], [-0.38, 13.79, 31.32], [5.29, 7.99, 30.94], [2.51, 11.04, 28.75], [2.8, 6.18, 30.97], [0.08, 4.42, 30.61], [-2.1, 4.96, 30.63], [4.29, 7.17, 30.17], [-2.9, 8.12, 46.64], [-0.53, 11.71, 46.42], [-0.71, 13.53, 46.2], [1.65, 13.07, 46.0], [-1.57, 9.06, 45.71], [-2.08, 4.79, 45.89], [-4.01, 9.29, 45.82], [-1.78, 12.77, 45.41], [-2.64, 10.25, 44.56], [1.52, 11.14, 44.28], [1.46, 13.07, 43.95], [-2.05, 4.88, 43.9], [-1.14, 11.29, 43.78], [-3.68, 9.51, 43.74], [1.9, 3.71, 43.4], [0.44, 12.33, 43.09], [-0.48, 9.81, 42.45], [-3.87, 5.6, 42.04], [-0.13, 2.42, 41.78], [-3.65, 9.59, 41.67], [1.08, 10.87, 41.67], [-1.49, 9.06, 41.57], [-1.54, 11.02, 41.31], [-4.89, 6.79, 40.87], [-0.19, 11.97, 40.29], [-3.54, 7.75, 39.85], [-3.59, 9.7, 39.59], [-1.43, 9.17, 39.48], [1.41, 13.02, 39.48], [-1.17, 11.2, 39.38], [-1.22, 13.16, 39.11], [-4.57, 8.94, 38.68], [2.02, 11.54, 38.1], [-3.22, 9.89, 37.66], [2.41, 4.14, 37.4], [-1.11, 11.31, 37.29], [-2.06, 4.9, 37.29], [1.04, 10.78, 37.19], [1.0, 12.74, 36.92], [1.43, 3.38, 36.49], [-3.33, 5.99, 35.9], [-1.01, 9.47, 35.47], [-1.05, 11.42, 35.21], [1.11, 10.89, 35.1], [-3.63, 9.6, 35.1], [1.37, 12.92, 35.0], [-4.36, 7.18, 34.73], [-2.06, 10.66, 34.34], [-2.99, 8.17, 33.72], [-0.71, 11.61, 33.35], [-0.79, 13.53, 33.1], [1.5, 13.01, 32.97], [-1.4, 9.16, 32.97], [-2.13, 4.84, 32.83], [-4.04, 9.38, 32.53], [-1.81, 12.8, 32.24], [-2.74, 10.34, 31.35], [1.53, 11.14, 31.2], [1.52, 13.14, 31.02], [-0.21, 2.31, 30.81], [-1.15, 11.45, 30.94], [-3.81, 9.58, 30.58], [1.75, 3.68, 29.77], [0.42, 12.34, 30.39], [-1.01, 5.56, 46.64], [1.37, 9.14, 46.42], [1.18, 10.97, 46.2], [3.55, 10.5, 46.0], [0.32, 6.49, 45.71], [-0.19, 2.23, 45.89], [-2.12, 6.72, 45.82], [0.11, 10.2, 45.41], [-0.75, 7.69, 44.56], [3.41, 8.58, 44.28], [3.36, 10.5, 43.95], [-0.16, 2.31, 43.9], [0.75, 8.72, 43.78], [-1.79, 6.94, 43.74], [-1.88, 8.84, 43.4], [2.33, 9.77, 43.09], [1.41, 7.24, 42.45], [-1.97, 3.04, 42.04], [-3.91, 7.55, 41.78], [-1.75, 7.03, 41.67], [2.98, 8.31, 41.67], [0.4, 6.5, 41.57], [0.35, 8.45, 41.31], [-3.0, 4.23, 40.87], [1.7, 9.4, 40.29], [-1.65, 5.18, 39.85], [-1.7, 7.13, 39.59], [0.46, 6.6, 39.48], [3.3, 10.45, 39.48], [0.72, 8.64, 39.38], [0.67, 10.59, 39.11], [-2.68, 6.37, 38.68], [3.91, 8.98, 38.1], [-1.33, 7.32, 37.66], [-1.38, 9.27, 37.4], [0.78, 8.75, 37.29], [-0.16, 2.33, 37.29], [2.94, 8.22, 37.19], [2.89, 10.17, 36.92], [-2.35, 8.51, 36.49], [-1.44, 3.43, 35.9], [0.89, 6.9, 35.47], [0.84, 8.85, 35.21], [3.0, 8.32, 35.1], [-1.73, 7.04, 35.1], [3.26, 10.36, 35.0], [-2.47, 4.62, 34.73], [-0.17, 8.11, 34.33], [-1.1, 5.58, 33.69], [1.22, 9.04, 33.37], [1.13, 10.95, 33.06], [3.35, 10.46, 32.88], [0.42, 6.62, 32.74], [-0.25, 2.3, 32.83], [-2.16, 6.78, 32.51], [0.1, 10.21, 32.21], [-0.86, 7.82, 31.43], [3.4, 8.61, 30.94], [3.32, 10.55, 30.82], [-4.06, 7.49, 30.9], [0.84, 8.77, 31.02], [-1.89, 7.04, 30.64], [-2.09, 8.85, 30.31], [2.22, 9.79, 30.07]], "relaxed_positions_A": [[-0.1, 1.95, 7.12], [1.67, 2.85, 7.36], [-1.24, 10.87, 8.29], [-2.86, 10.31, 8.65], [-2.79, 8.52, 8.94], [0.07, 0.73, 8.88], [-1.41, 7.64, 9.81], [-4.19, 7.62, 9.8], [2.35, 3.44, 10.12], [0.03, 6.53, 10.26], [2.86, 6.43, 10.18], [2.77, 4.88, 11.02], [0.13, 2.69, 11.01], [-4.23, 8.62, 11.36], [-1.41, 8.63, 11.35], [-1.45, 12.48, 12.05], [1.39, 4.86, 12.14], [-0.06, 6.42, 12.41], [-2.81, 8.85, 12.43], [-2.85, 10.48, 13.06], [0.0, 2.75, 13.19], [1.48, 3.85, 13.75], [-1.48, 11.54, 13.75], [-2.84, 7.7, 13.75], [0.0, 4.95, 14.3], [2.84, 4.91, 14.45], [2.84, 6.55, 15.06], [0.0, 1.28, 15.09], [1.42, 2.87, 15.42], [-1.42, 10.57, 15.42], [4.26, 6.72, 16.13], [1.42, 6.72, 16.13], [0.0, 5.13, 16.46], [-2.84, 10.4, 16.49], [-2.84, 8.75, 17.09], [0.0, 1.1, 17.25], [-1.48, 7.7, 17.8], [-4.2, 7.7, 17.8], [2.84, 3.85, 17.8], [0.0, 6.59, 18.35], [2.84, 6.64, 18.51], [2.84, 4.99, 19.11], [0.0, 2.56, 19.14], [-4.26, 8.67, 19.47], [-1.42, 8.67, 19.47], [-1.42, 12.52, 20.18], [1.42, 4.82, 20.18], [0.0, 6.41, 20.51], [-2.84, 8.84, 20.54], [-2.84, 10.49, 21.14], [0.0, 2.75, 21.3], [1.48, 3.85, 21.85], [-1.48, 11.54, 21.85], [-2.84, 7.7, 21.85], [-0.02, 4.94, 22.45], [2.83, 4.91, 22.54], [2.79, 6.54, 23.14], [0.05, 1.3, 23.19], [1.44, 2.9, 23.54], [-1.41, 10.58, 23.52], [4.21, 6.76, 24.2], [1.41, 6.76, 24.24], [-0.08, 5.03, 24.62], [-2.81, 10.52, 24.63], [-2.86, 8.9, 25.37], [-0.02, 1.16, 25.37], [-1.47, 7.72, 25.78], [-4.26, 7.71, 25.73], [-2.64, 11.89, 25.68], [-0.07, 6.73, 26.6], [2.8, 6.84, 26.71], [2.88, 5.08, 27.19], [-1.51, 12.49, 28.34], [1.45, 4.63, 28.14], [-0.01, 5.97, 28.77], [-0.1, 9.65, 7.12], [1.67, 10.55, 7.36], [-1.24, 3.17, 8.29], [2.82, 10.31, 8.65], [2.89, 8.52, 8.94], [0.07, 8.43, 8.88], [4.26, 7.64, 9.81], [1.49, 7.62, 9.8], [2.35, 11.14, 10.12], [0.03, 14.23, 10.26], [-2.81, 6.43, 10.18], [-2.91, 4.88, 11.02], [0.13, 10.38, 11.01], [1.45, 8.62, 11.36], [4.27, 8.63, 11.35], [-1.45, 4.78, 12.05], [1.39, 12.55, 12.14], [-0.06, 14.11, 12.41], [2.87, 8.85, 12.43], [2.83, 10.48, 13.06], [0.0, 10.44, 13.19], [1.48, 11.54, 13.75], [-1.48, 3.85, 13.75], [2.84, 7.7, 13.75], [0.0, 12.64, 14.3], [-2.84, 4.91, 14.45], [-2.84, 6.55, 15.06], [0.0, 8.98, 15.09], [1.42, 10.57, 15.42], [-1.42, 2.87, 15.42], [-1.42, 6.72, 16.13], [-4.26, 6.72, 16.13], [0.0, 12.83, 16.46], [2.84, 10.4, 16.49], [2.84, 8.75, 17.09], [0.0, 8.8, 17.25], [4.2, 7.7, 17.8], [1.48, 7.7, 17.8], [-2.84, 3.85, 17.8], [0.0, 14.29, 18.35], [-2.84, 6.64, 18.51], [-2.84, 4.99, 19.11], [0.0, 10.26, 19.14], [1.42, 8.67, 19.47], [4.26, 8.67, 19.47], [-1.42, 4.82, 20.18], [1.42, 12.52, 20.18], [0.0, 14.11, 20.51], [2.84, 8.84, 20.54], [2.84, 10.49, 21.14], [0.0, 10.44, 21.3], [1.48, 11.54, 21.85], [-1.48, 3.85, 21.85], [2.84, 7.7, 21.85], [-0.01, 12.64, 22.44], [-2.83, 4.9, 22.53], [-2.84, 6.53, 23.14], [0.04, 9.02, 23.26], [1.45, 10.62, 23.59], [-1.4, 2.82, 23.46], [-1.44, 6.74, 24.22], [-4.25, 6.71, 24.21], [-0.11, 12.77, 24.61], [2.92, 10.5, 24.61], [2.81, 8.93, 25.44], [-0.02, 8.83, 25.43], [4.19, 7.72, 25.77], [1.42, 7.68, 25.81], [-2.3, 4.23, 25.54], [-0.06, 14.43, 26.44], [-2.88, 6.87, 26.68], [-2.75, 5.11, 26.98], [-1.7, 4.82, 28.38], [1.43, 12.13, 27.56], [0.21, 13.61, 28.5], [0.9, 3.0, 46.67], [3.28, 6.58, 46.45], [3.09, 8.41, 46.23], [5.46, 7.95, 46.03], [2.23, 3.93, 45.74], [-3.96, 7.36, 45.92], [-0.21, 4.16, 45.85], [2.02, 7.64, 45.44], [1.16, 5.13, 44.59], [-0.36, 13.72, 44.31], [5.26, 7.94, 43.98], [-3.92, 7.45, 43.93], [2.66, 6.16, 43.81], [0.12, 4.38, 43.78], [0.03, 6.28, 43.43], [4.24, 7.21, 43.12], [3.32, 4.68, 42.48], [-0.06, 0.48, 42.08], [-2.01, 5.0, 41.81], [0.15, 4.47, 41.7], [-0.79, 13.45, 41.7], [2.31, 3.94, 41.6], [2.26, 5.89, 41.34], [-1.09, 1.67, 40.9], [3.61, 6.84, 40.32], [0.26, 2.62, 39.89], [0.21, 4.57, 39.62], [2.37, 4.05, 39.51], [5.21, 7.89, 39.51], [2.63, 6.08, 39.41], [2.58, 8.03, 39.15], [-0.77, 3.81, 38.71], [0.15, 14.12, 38.13], [0.58, 4.77, 37.7], [0.53, 6.72, 37.43], [2.69, 6.19, 37.32], [-3.93, 7.47, 37.32], [-0.83, 13.35, 37.22], [4.8, 7.61, 36.96], [-0.44, 5.96, 36.52], [0.47, 0.87, 35.94], [2.8, 4.34, 35.5], [2.75, 6.29, 35.24], [-0.77, 13.46, 35.13], [0.18, 4.48, 35.13], [5.17, 7.8, 35.03], [-0.56, 2.06, 34.77], [1.73, 5.55, 34.36], [0.78, 3.02, 33.7], [3.06, 6.5, 33.37], [3.04, 8.41, 33.0], [5.16, 7.96, 32.94], [2.3, 4.08, 32.85], [-4.01, 7.44, 32.87], [-0.27, 4.24, 32.51], [2.04, 7.65, 32.14], [1.13, 5.12, 31.41], [-0.38, 13.78, 31.31], [5.28, 7.98, 30.91], [2.53, 11.04, 28.77], [2.77, 6.18, 30.95], [0.06, 4.43, 30.6], [-2.12, 4.96, 30.66], [4.28, 7.15, 30.13], [-2.88, 8.13, 46.67], [-0.51, 11.71, 46.45], [-0.7, 13.54, 46.23], [1.67, 13.08, 46.03], [-1.55, 9.07, 45.74], [-2.07, 4.8, 45.92], [-4.0, 9.29, 45.85], [-1.77, 12.77, 45.44], [-2.62, 10.26, 44.59], [1.53, 11.15, 44.31], [1.48, 13.07, 43.98], [-2.03, 4.88, 43.93], [-1.12, 11.29, 43.81], [-3.66, 9.51, 43.78], [1.92, 3.72, 43.43], [0.45, 12.34, 43.12], [-0.47, 9.81, 42.48], [-3.85, 5.61, 42.08], [-0.11, 2.43, 41.81], [-3.63, 9.6, 41.7], [1.1, 10.88, 41.7], [-1.48, 9.07, 41.6], [-1.52, 11.02, 41.34], [-4.87, 6.8, 40.9], [-0.18, 11.97, 40.32], [-3.53, 7.75, 39.89], [-3.58, 9.7, 39.62], [-1.42, 9.18, 39.51], [1.42, 13.02, 39.51], [-1.15, 11.21, 39.41], [-1.2, 13.17, 39.15], [-4.55, 8.94, 38.71], [2.04, 11.55, 38.13], [-3.2, 9.9, 37.7], [2.42, 4.15, 37.43], [-1.09, 11.32, 37.32], [-2.04, 4.9, 37.32], [1.06, 10.79, 37.22], [1.01, 12.74, 36.96], [1.45, 3.39, 36.52], [-3.32, 6.0, 35.94], [-0.99, 9.47, 35.5], [-1.04, 11.42, 35.24], [1.12, 10.9, 35.13], [-3.61, 9.61, 35.13], [1.38, 12.93, 35.03], [-4.34, 7.19, 34.77], [-2.04, 10.67, 34.37], [-2.99, 8.17, 33.73], [-0.7, 11.61, 33.38], [-0.78, 13.53, 33.1], [1.49, 13.02, 32.98], [-1.4, 9.16, 32.99], [-2.13, 4.85, 32.84], [-4.04, 9.38, 32.53], [-1.8, 12.79, 32.24], [-2.74, 10.34, 31.34], [1.52, 11.12, 31.2], [1.51, 13.14, 31.0], [-0.24, 2.29, 30.78], [-1.13, 11.42, 30.97], [-3.81, 9.57, 30.57], [1.74, 3.68, 29.83], [0.42, 12.33, 30.37], [-0.99, 5.57, 46.67], [1.38, 9.15, 46.45], [1.2, 10.98, 46.23], [3.56, 10.51, 46.03], [0.34, 6.5, 45.74], [-0.17, 2.23, 45.92], [-2.1, 6.73, 45.85], [0.13, 10.21, 45.44], [-0.73, 7.69, 44.59], [3.43, 8.59, 44.31], [3.37, 10.51, 43.98], [-0.14, 2.32, 43.93], [0.77, 8.73, 43.81], [-1.77, 6.95, 43.78], [-1.86, 8.85, 43.43], [2.35, 9.78, 43.12], [1.43, 7.25, 42.48], [-1.96, 3.05, 42.08], [-3.9, 7.56, 41.81], [-1.74, 7.03, 41.7], [2.99, 8.32, 41.7], [0.42, 6.5, 41.6], [0.37, 8.46, 41.34], [-2.98, 4.24, 40.9], [1.72, 9.41, 40.32], [-1.63, 5.19, 39.89], [-1.68, 7.14, 39.62], [0.48, 6.61, 39.51], [3.31, 10.46, 39.51], [0.74, 8.65, 39.41], [0.69, 10.6, 39.15], [-2.66, 6.38, 38.71], [3.93, 8.99, 38.13], [-1.31, 7.33, 37.7], [-1.36, 9.28, 37.43], [0.8, 8.75, 37.32], [-0.15, 2.34, 37.32], [2.95, 8.22, 37.22], [2.91, 10.18, 36.96], [-2.34, 8.52, 36.52], [-1.42, 3.43, 35.94], [0.9, 6.91, 35.5], [0.85, 8.86, 35.24], [3.01, 8.33, 35.13], [-1.72, 7.05, 35.13], [3.28, 10.37, 35.03], [-2.45, 4.62, 34.77], [-0.15, 8.11, 34.36], [-1.1, 5.58, 33.69], [1.23, 9.03, 33.38], [1.13, 10.95, 33.06], [3.35, 10.46, 32.89], [0.43, 6.61, 32.76], [-0.25, 2.29, 32.83], [-2.16, 6.78, 32.52], [0.1, 10.19, 32.22], [-0.88, 7.82, 31.43], [3.38, 8.6, 30.94], [3.3, 10.54, 30.78], [-4.07, 7.48, 30.88], [0.83, 8.74, 31.02], [-1.9, 7.03, 30.62], [-2.08, 8.85, 30.33], [2.2, 9.76, 30.06]], "largest_force_eV_per_A": 0.02}, "notes_on_the_results": {"warnings": ["The joined cell has rearranged, moving an atom of Li in LiO by 2.8 Å, and another search could end elsewhere.", "The crystals have begun to react or mix, and the values include that. These atoms have lost at least half of their shortest bonds to their own crystal, and are bonded to the other: 1 Li of LiO (from O to O).", "Alone, the slab of LiO has rearranged, moving an atom of Li by 2.5 Å. Its bare levels are that slab's, and the work is measured against it."]}, "run_times": ["structure search with the learned potential PET-MAD and D3 (342 atoms): 1,062 s on 16 vCPUs (Intel Xeon).", "r²SCAN+rVV10 potentials and edges of a bulk crystal in our DFT code, 2 runs (8 to 30 atoms): 4 to 7 s each on 16 vCPUs (AMD EPYC).", "HSE06 band edges of a bulk crystal in our DFT code (30 atoms): 16 s on 60 vCPUs (AMD EPYC).", "HSE06 band edges of a bulk crystal in our DFT code (8 atoms): 3 s on 16 vCPUs (AMD EPYC).", "r²SCAN+rVV10 relaxation of a slab in our DFT code, 5 runs (150 to 342 atoms): 74 to 1,513 s each on 16 vCPUs (AMD EPYC, Intel Xeon).", "r²SCAN+rVV10 single point of a slab in our DFT code, 5 runs (150 to 342 atoms): 39 to 558 s each on 16 vCPUs (AMD EPYC, Intel Xeon)."]}